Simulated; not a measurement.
{"capacitor": "A film of wurtzite Al₀.₆₇Sc₀.₃₃N (0001), 8 cation planes thick, at the polar bulk's lattice, between Ti-ended TiN(111) electrodes, polarised upwards, with one added N atom in the layer of cation plane 2", "model": "It's a periodic stack at 0 K, which starts as one domain with abrupt, coherent interfaces, though the search may move their outermost anions. One slab of the electrode joins the film's top to the next image's bottom, which shorts the capacitor. The cell's area is 55.3 Å², each plane has 6 of the film's cations, and the electrodes are strained onto it. The alloy is one ordered arrangement, with the same composition in every layer, and its rarer cations in zigzag chains of neighbours across the film, so its gap can differ from a random alloy's. Unless a change is named, the film starts stoichiometric, in whole bilayers. Polarisation is counted from the flat, layered form's, so it points to the metal-polar face.", "method": "Plane-wave PAW DFT in VASP 6.6.1 at 520 eV, with 3 irreducible k-points, Gaussian smearing of 0.15 eV and no spin. For each face the learned potential PET-MAD proposed structures, from a basin-hopping search of the registry and the outermost atoms' places, at one orientation of the electrode. Where it found several low ones, they were ranked by three DFT steps each, in a film of 6 cation planes whose middle was held as in the bulk. The whole stack's atoms and its third cell vector were then relaxed in r²SCAN+rVV10, with PET-MAD proposing the steps. Every other method is a single point on that structure. In that relaxed stack PET-MAD tried 24 places for the atom. After three DFT steps its best starts had 0.00 eV and 0.00 eV over the one that was relaxed in r²SCAN+rVV10, as a neutral cell. The defect repeats every 55 Å² (1.8×10¹⁴ cm⁻²), with its nearest image 5.6 Å away. A defect can trade electrons with the electrodes, and a charged one is then a sheet of charge, which can cost more than a dilute one would. The N comes from N₂ at 0 K, with no zero-point energy or correction of the molecule's binding. Where atoms took each other's sites, the defect is given where it ended. The bands' shifts are those of the electrostatic potential at the cations. A barrier is the distance from the Fermi level to the film's band edge, extrapolated to its outermost cations along the straight line of the electrostatic potential at its middle's atoms, whose slope is the field. In a polar (001) fluorite that line is fitted with a tail from each face, which falls to 31% a plane, so its field is the one that the middle would have without the faces' distortions. r²SCAN+rVV10's edges are those of a crystal that repeats the film's middle, on a Γ-centred mesh and without spin–orbit coupling. A layer's offset is null where it lacks a fifth or more of the bulk's anions.", "known_errors": "These energies have no measured values to be checked against. Faces of nearly the same energy can have very different barriers, and the search can miss a lower one. Between HfO₂, Hf₀.₅Zr₀.₅O₂ and ZrO₂ on one electrode, beyond the usual shift between those films, 30% of the barriers differed by over 0.25 eV (14% of their mean), and the worst by 2.5 eV, which can reverse the change on switching. So such a difference may come from the face that was found, and not from the film or electrode.", "numerical_checks": "The relaxation took 4 DFT points, and left a largest force of 0.013 eV/Å. A single point with spin ended with no moment over 0.05 µB.", "doubts": ["The electrode is strained by up to 5.6%."], "the_film's_bulk": {"lattice": "stress-free", "atoms_in_its_cell": 12, "that_cell's_r²SCAN+rVV10_edges_A": [5.636, 5.657, 4.96], "angles_deg": [90.0, 90.0, 119.9], "gaps_eV": {"r²SCAN+rVV10": 3.28, "PBEsol": 2.8, "LDA": 2.75, "RPBE": 2.94, "TASK": 3.93, "HSE06": 4.2}, "the_polar_phase's_r²SCAN+rVV10_polarisation_across_the_film_uC_per_cm2": 106.3, "its_PBEsol_optical_permittivity": 5.7}, "the_electrodes": {"crystal": "rock-salt TiN", "face": "Ti-ended TiN(111)", "r²SCAN+rVV10_bulk_a_b_c_A": [4.222, 4.222, 4.222], "principal_strains_to_fit_the_film_percent": [-5.1, -5.6], "atomic_planes": 7, "atoms_in_its_first_plane": {"Ti": 8}}, "energy_to_make_it_eV": {"r²SCAN+rVV10": 1.51, "PBEsol": 1.45, "LDA": 0.98, "RPBE": 2.34, "the_methods_agree_in_sign": "yes", "PBEsol_on_a_finer_k-mesh": 1.45}, "without_the_defect": {"outcome": "It stays polar, with 106% of the bulk's polarisation across its middle.", "r²SCAN+rVV10_barriers_at_the_bottom_and_top_eV": {"for_electrons": [0.73, 1.78], "for_holes": [2.67, 1.62]}, "r²SCAN+rVV10_upward_field_MV_per_cm": 6.0}, "r²SCAN+rVV10_surroundings": {"the_moved_or_added_atom": {"height_above_the_bottom_cation_plane_A": 1.94, "its_nearest_atoms_A": "N 1.48; Al 1.85; Al 1.97; Sc 2.10; Sc 2.35; N 2.59; N 2.72; N 2.95", "Bader_charge_e": -1.45}, "electrons_that_the_electrode's_own_atoms_gain_at_the_bottom_and_top_by_Bader": [-0.32, -0.02], "cation_planes_from_the_bottom": {"height_A": [0.0, 2.48, 4.94, 7.43, 9.93, 12.43, 14.9, 17.41], "cations'_offset_above_their_layer's_anions_A": [0.71, 0.54, 0.51, 0.52, 0.53, 0.53, 0.51, 0.55], "that_offset_in_the_bulk_A": [0.5, 0.5, 0.5, 0.5, 0.5, 0.5, 0.5, 0.5], "states_at_the_Fermi_level_per_eV_and_cation": [0.079, 0.0045, 0.00068, 8.9e-05, 0.00021, 0.00099, 0.0064, 0.023], "cations'_mean_Bader_charge_e": [2.16, 2.23, 2.23, 2.23, 2.23, 2.23, 2.22, 1.76], "that_offset_without_the_defect_A": [0.63, 0.53, 0.53, 0.54, 0.54, 0.54, 0.53, 0.56], "the_defect's_shift_of_the_bands_against_the_Fermi_level_eV": [0.07, 0.43, 0.29, 0.3, 0.24, 0.15, 0.08, 0.04]}}, "r²SCAN+rVV10_structure": {"formula": "Sc16N73Al32Ti32", "cell_A": [[5.636, 0.0, 0.0], [0.0, 9.81, 0.0], [0.172, -4.888, 29.964]], "only_these_atoms_are_printed": "those within 4.5 Å of the defect", "atoms_x_y_z_A": "Ti 1.74 4.91 -2.47; N 1.72 3.10 -0.90; N 1.78 6.67 -0.88; N 4.89 4.92 -0.36; Al 2.75 1.64 -0.05; Al 2.78 8.15 -0.04; Al 5.60 3.23 -0.03; Al 0.02 6.59 -0.03; Sc 2.81 4.88 0.11; N 0.15 6.94 1.76; N 5.61 2.95 1.77; N 2.93 8.06 1.79; N 2.84 1.78 1.80; N 1.79 4.78 1.94; N 3.18 5.15 2.31; Sc 5.14 4.98 2.43; Al 1.89 6.67 2.48; Al 1.67 3.02 2.50; Al 4.66 8.16 2.52; Al 4.57 1.67 2.54; N 1.78 3.06 4.34; N 1.79 6.73 4.34; N 4.96 4.91 4.61; Sc 2.84 4.91 4.70; Al 0.03 3.22 5.02; Al 2.82 1.66 5.02; Al 0.05 6.61 5.02"}, "run_times": ["r²SCAN+rVV10 relaxation of the film's bulk crystal in VASP (12 atoms): 1,844 s on 32 vCPUs (AMD EPYC).", "r²SCAN+rVV10, PBEsol, LDA, RPBE, TASK band edges of the film's bulk crystal in VASP (12 atoms): 82 s on 32 vCPUs (Intel Xeon).", "HSE06 band edges of the film's bulk crystal in VASP (12 atoms): 927 s on 32 vCPUs (AMD EPYC).", "r²SCAN+rVV10 Berry phases and PBEsol optical permittivity of the film's bulk crystal in VASP (12 atoms): 672 s on 32 vCPUs (AMD EPYC).", "r²SCAN+rVV10 relaxation of an electrode's bulk crystal in VASP (8 atoms): 752 s on 16 vCPUs (AMD EPYC).", "r²SCAN+rVV10 relaxation and single points of a molecule in VASP (2 atoms): 178 s on 16 vCPUs (AMD EPYC).", "search for an interface's structure with the learned potential PET-MAD, 2 runs (104 atoms): 495 to 572 s each on 32 vCPUs (AMD EPYC, Intel Xeon).", "first relaxation of a capacitor with the learned potential PET-MAD, 5 runs (128 to 152 atoms): 16 to 29 s each on 8 vCPUs (AMD EPYC).", "r²SCAN+rVV10 relaxation of a capacitor in VASP, with steps from PET-MAD, 7 runs (128 to 153 atoms): 1,398 to 3,572 s each on 32 vCPUs (AMD EPYC, Intel Xeon).", "search for a defect's site with the learned potential PET-MAD (152 atoms): 159 s on 32 vCPUs (AMD EPYC).", "r²SCAN+rVV10 single point of a capacitor in VASP, with Bader charges by critic2, 2 runs (152 to 153 atoms): 889 to 1,287 s each on 32 vCPUs (Intel Xeon).", "PBEsol, LDA, RPBE single points of a capacitor in VASP, 2 runs (152 to 153 atoms): 909 to 1,186 s each on 32 vCPUs (AMD EPYC, Intel Xeon).", "PBEsol single point of a capacitor in VASP, 2 runs (152 to 153 atoms): 783 to 941 s each on 32 vCPUs (Intel Xeon).", "r²SCAN+rVV10 single point of a capacitor with spin in VASP, 2 runs (152 to 153 atoms): 2,664 to 3,794 s each on 32 vCPUs (AMD EPYC, Intel Xeon).", "TASK single point of a capacitor in VASP (152 atoms): 976 s on 32 vCPUs (AMD EPYC).", "r²SCAN+rVV10 band edges and Berry phase of a crystal that repeats the film's middle in VASP (12 atoms): 92 s on 32 vCPUs (AMD EPYC)."]}